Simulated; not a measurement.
{"material": "amorphous Ge₂₀S₈₀", "family": "chalcogenide glasses", "design": {"Ge": 20, "As": 0, "Sb": 0, "Si": 0, "Ga": 0, "chalcogens": {"S": 100}}, "nominal_atomic_percent": {"Ge": 20, "S": 80.0}, "method": "One small cell of this glass, which a learned potential quenched from the melt. r²SCAN-D3 in the DFT code relaxed the atoms without spin, in a cell whose volume the potential had set, and HSE06 was run on the result. A gap lies between a cell's highest filled and lowest empty levels at Γ. The gap without tail states leaves about four orbitals per hundred atoms out of each band. The formation energy is from the elements' crystals, with no correction. The quench is many orders of magnitude faster than any real melt's, and the glass has no hydrogen or pores, so a deposited film may be denser or lighter. This composition may crystallise or unmix when it is really melted. In tests r²SCAN-D3 lowered the potential's resting cells by 20 to 75 meV/atom, so the potential's structures are approximate.", "check_against_measurements": "None of these values has been checked against measurements.", "atoms_in_the_cell": {"Ge": 16, "S": 64}, "shows_crystalline_order": false, "formation_energy_ev_per_atom": -0.138, "r2scan_gap_ev": 1.47, "r2scan_gap_without_tail_states_ev": 2.344, "hse06_gap_ev": 2.171, "hse06_gap_without_tail_states_ev": 3.104, "relaxation": {"converged": true, "steps": 30, "energy_change_ev": -2.96, "largest_force_left_ev_per_angstrom": 0.033}, "structure_from_the_learned_potential": {"cubic_cell_side_angstrom": 13.32, "positions_angstrom": {"Ge": [[7.136, 4.129, 6.363], [8.439, 8.763, 2.581], [6.042, 11.947, 6.61], [1.68, 7.828, 6.007], [4.162, 9.647, 7.777], [12.226, 6.142, 7.488], [11.485, 7.77, 1.712], [10.214, 1.41, 12.17], [4.483, 12.497, 9.758], [3.276, 0.376, 12.728], [8.021, 1.186, 5.093], [1.375, 7.075, 2.508], [4.847, 10.728, 12.651], [1.451, 0.582, 2.244], [11.514, 12.971, 1.317], [12.424, 9.275, 7.715]], "S": [[8.208, 6.013, 5.709], [11.046, 4.231, 7.4], [1.764, 2.438, 7.494], [1.646, 1.609, 0.285], [2.219, 3.141, 4.315], [12.805, 6.541, 9.627], [10.93, 4.051, 10.576], [0.695, 5.816, 6.211], [5.004, 7.394, 0.017], [12.802, 8.364, 13.319], [6.665, 2.883, 4.596], [2.767, 7.888, 4.048], [5.861, 5.808, 12.421], [11.34, 11.029, 8.575], [1.307, 8.679, 0.926], [9.912, 6.528, 0.694], [5.828, 10.643, 1.368], [8.432, 6.561, 2.14], [10.454, 11.643, 6.807], [7.456, 10.671, 7.829], [6.642, 7.141, 4.928], [7.947, 2.908, 8.073], [3.345, 0.92, 10.579], [2.664, 5.472, 11.712], [4.591, 8.668, 11.761], [12.326, 0.976, 6.793], [11.251, 2.029, 10.278], [7.69, 9.961, 0.798], [10.378, 4.189, 5.537], [8.957, 4.293, 11.046], [6.252, 9.12, 8.473], [1.325, 5.055, 13.194], [2.32, 5.201, 1.652], [0.256, 8.447, 9.458], [9.452, 12.631, 12.05], [11.033, 11.608, 12.909], [9.785, 12.812, 2.778], [12.635, 6.566, 3.21], [4.73, 1.156, 2.347], [11.924, 12.571, 5.773], [7.048, 12.539, 4.713], [5.81, 5.855, 8.754], [5.254, 0.906, 0.376], [0.863, 0.605, 7.634], [5.338, 0.245, 7.972], [7.374, 9.021, 4.549], [4.27, 10.791, 5.88], [3.035, 10.816, 9.333], [10.547, 9.473, 2.805], [8.421, 2.754, 12.323], [6.093, 11.911, 11.207], [2.792, 11.533, 12.947], [3.289, 7.629, 7.545], [4.354, 4.401, 12.144], [0.086, 12.141, 2.16], [8.783, 1.246, 7.225], [9.796, 1.354, 3.689], [5.172, 4.723, 7.296], [10.963, 7.838, 6.836], [0.565, 9.773, 6.095], [11.596, 1.757, 0.574], [3.056, 2.215, 5.904], [0.57, 2.045, 3.724], [3.416, 13.007, 2.923]]}}, "structure_relaxed_by_dft": {"cubic_cell_side_angstrom": 13.32, "positions_angstrom": {"Ge": [[6.635, 3.942, 6.484], [8.637, 8.645, 2.359], [6.199, 11.521, 6.557], [1.497, 7.686, 6.252], [4.441, 9.084, 7.723], [11.75, 6.54, 7.742], [11.82, 7.94, 1.667], [10.356, 1.769, 12.708], [4.705, 12.167, 9.611], [3.411, 13.201, 12.551], [7.729, 1.048, 4.979], [1.482, 6.879, 2.768], [5.19, 10.321, 12.46], [1.558, 0.421, 2.166], [11.545, 12.962, 1.666], [12.31, 9.633, 7.53]], "S": [[8.066, 5.893, 6.043], [10.403, 4.729, 7.648], [2.1, 2.666, 7.54], [1.654, 0.983, 13.32], [2.561, 2.911, 4.29], [12.112, 7.143, 9.864], [10.97, 4.396, 11.007], [0.208, 5.889, 6.593], [4.935, 7.017, 13.11], [0.116, 8.795, 0.392], [6.494, 2.907, 4.566], [2.802, 7.12, 4.534], [5.058, 5.226, 12.294], [11.506, 11.649, 7.981], [1.637, 8.88, 1.791], [10.387, 7.064, 0.19], [5.844, 10.346, 1.287], [8.893, 6.576, 1.531], [10.914, 12.262, 6.103], [7.723, 10.465, 7.528], [7.041, 6.461, 4.324], [7.528, 2.652, 8.027], [3.382, 0.456, 10.411], [1.849, 5.964, 11.931], [5.65, 8.322, 11.594], [12.33, 1.818, 6.723], [11.344, 2.37, 10.77], [7.898, 10.35, 1.132], [9.896, 4.817, 5.674], [8.946, 4.377, 11.281], [6.407, 7.956, 8.028], [1.112, 4.832, 0.182], [2.427, 5.136, 1.732], [13.26, 8.806, 9.408], [9.459, 13.047, 12.562], [11.131, 11.936, 13.039], [9.77, 12.677, 3.008], [12.652, 6.462, 3.107], [4.55, 1.279, 2.001], [12.409, 0.214, 5.438], [6.613, 12.526, 4.547], [5.738, 6.086, 8.716], [5.328, 0.483, 0.274], [0.533, 1.458, 8.073], [5.339, 13.211, 7.788], [7.275, 8.476, 4.166], [4.483, 10.212, 5.823], [3.5, 10.329, 9.331], [10.665, 9.412, 2.897], [8.85, 3.406, 13.114], [6.327, 11.714, 11.128], [3.074, 10.986, 12.768], [2.918, 7.455, 7.926], [3.293, 4.911, 11.032], [0.092, 12.064, 2.469], [8.749, 1.36, 6.978], [9.208, 1.347, 3.332], [4.843, 5.012, 7.182], [10.674, 8.275, 6.885], [0.573, 9.686, 5.936], [11.716, 1.812, 1.169], [3.045, 1.781, 5.933], [0.851, 2.197, 3.401], [3.531, 13.068, 2.957]]}}, "run_times": ["a learned potential's quench at 0.5 K/ps in LAMMPS, 4 melts to a run, 4 runs (400 atoms): 4,743 to 6,612 s each on 4 vCPUs (AMD EPYC, Intel Xeon).", "a learned potential's quench of 6 small cells in LAMMPS (80 atoms): 203 s on 4 vCPUs (Intel Xeon).", "r²SCAN-D3 relaxation, 6 runs (80 atoms): 106 to 481 s each on 16 vCPUs (AMD EPYC, Intel Xeon).", "r²SCAN-D3 single point, 6 runs (80 atoms): 7 to 10 s each on 16 vCPUs (AMD EPYC, Intel Xeon).", "HSE06 single point, 6 runs (80 atoms): 22 to 48 s each on 16 vCPUs (AMD EPYC, Intel Xeon)."]}